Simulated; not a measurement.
{"formula": "Zr5BiP2", "space_group": "I4/mcm", "property": "plasma frequency and Fermi velocity", "method": {"name": "r²SCAN", "program": "The DFT code and BoltzTraP2 26.3.1", "known_error": "In our tests on 28 metals, its plasma frequencies missed the measured ones by 13% in the median and were mostly too high, most of all in the magnets Fe and FeSn, at 1.7 and 2.6 times the measured."}, "notes": ["BoltzTraP2 interpolated the bands from 1195 irreducible k-points. The sums over the Fermi surface are at 300 K, without spin–orbit coupling. The plasma frequency is Drude's, unscreened. All electrons are taken to have one mean free path λ, which isn't calculated. Correlations that make electrons heavier are left out."], "values": {"plasma_frequency_eV": 2.38, "rms_fermi_velocity_1e5_m_per_s": 3.06, "resistivity_times_mean_free_path_1e-16_ohm_m2": 27.8, "lowest_plasma_frequency_eV": 2.14, "highest_plasma_frequency_eV": 2.8, "resistivity_times_mean_free_path_along_best_axis_1e-16_ohm_m2": 20.4, "resistivity_times_mean_free_path_along_worst_axis_1e-16_ohm_m2": 33.9}, "structure": {"cell": {"a": 7.083, "c": 12.721}, "sites": [["Zr", "4c", 0, 0, 0], ["Zr", "16l", 0.156, 0.656, 0.1366], ["Bi", "4a", 0, 0, 0.25], ["P", "8h", 0.3565, 0.8565, 0]], "relaxed_in": "r²SCAN", "starting_structure": "a guess, made by putting other elements into another crystal's structure, and relaxing or resizing it with learned potentials"}, "ground_state": {"method": "r²SCAN", "program": "dft", "energy_above_hull_meV_per_atom": 0, "magnetic_order": "none"}, "notes_on_the_results": {"notes": ["The plasma frequency is 2.14 eV in the ab plane and 2.80 along c, with a root mean square of 2.38. On their own k-mesh, these sums have 0.46 states per eV and atom at the Fermi level.", "The resistivity times λ is 33.9 × 10⁻¹⁶ Ω m² in the ab plane and 20.4 along c, with a harmonic mean of 27.8."]}, "run_times": {"this_property": ["r²SCAN single point with band energies, 9 runs (16 atoms, 147 k-points): from 9 s (bands at 30 k-points) to 65 s (bands at 1,195 k-points) on 16 vCPUs (AMD EPYC), summing to 5.0 min.", "BoltzTraP2, band interpolation and Boltzmann transport, 5 runs (16 atoms, 8 bands): from 3 s (30 irreducible k-points) to 12 s (1,195 irreducible k-points) on 4 vCPUs (Intel Xeon), summing to 26 s.", "Together these used 81 vCPU-minutes."]}}